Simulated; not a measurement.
{"series": "Core-level shifts of the host's atoms around a guest on a site of C next to an interstitial C in 4H-SiC", "what_changes": "the guest and the charge, and with them at times the shape or the kind of site", "about": "These values are gathered from the members' own records, and the series may have further members that aren't given here. A pair of members is compared in the methods that have both. The methods disagree on it if two put it in opposite orders, each by more than any stated margin, and it's otherwise too close to tell if one is within that margin. Signs are counted likewise. A percentage is null where the mean size is within the margin. Agreement between methods doesn't show that they're right.", "quantities": [{"quantity": "the C 1s shift of any C that is bonded to H, or else of the defect's own C, or else of the one whose bonds it changes most, or if our count of bonds finds none, of the one within 5.5 Å that has the largest initial-state shift, against its own site in the perfect crystal (or, if it's on none, the mean of the sites), in eV", "methods_and_checks": ["Each is a ΔSCF shift in VASP, with a whole core hole, on r²SCAN's structure in a cell of 160 sites, and is positive for a higher binding energy. A small v is a vacancy. This method missed its lab check: r²SCAN's shifts of hosts' atoms were a mean 56% off those measured for the same bonds at surfaces, at interfaces and in films, mostly too large at charged defects and too small at neutral ones, and its shifts of guests were 89% off. That of Si–H in silicon had the wrong sign, and no metal's line was checked."], "members": [{"member": "B_C–C_i(-1)", "note": "The C is part of the defect itself, on no site of C's own or sharing one, and has 1 B at 1.45 Å and 3 Si at 1.78 to 1.93 Å. The site of C that holds B is of kind 2 of 2, which has 4 Si at 1.89 Å in the perfect crystal.", "r²SCAN": -1.89, "HSE06": -1.97, "PBEsol": -1.75}, {"member": "P_C–C_i(+1)", "note": "The C is part of the defect itself, on no site of C's own or sharing one, and has 1 C at 1.36 Å and 3 Si at 1.84 to 1.90 Å. The site of C that holds P is of kind 2 of 2, which has 4 Si at 1.89 Å in the perfect crystal. The site of C that holds C and C is of kind 2 of 2, which has 4 Si at 1.89 Å in the perfect crystal. The two parts aren't bonded to each other, but lie on opposite sides of one Si.", "r²SCAN": 0.15, "HSE06": 0.14, "PBEsol": 0.14}, {"member": "P_C–C_i(-1)", "note": "The C is part of the defect itself, on no site of C's own or sharing one, and has 1 C at 1.46 Å and 3 Si at 1.70 to 1.96 Å. The site of C that holds P is of kind 2 of 2, which has 4 Si at 1.89 Å in the perfect crystal. The site of C that holds C and C is of kind 2 of 2, which has 4 Si at 1.89 Å in the perfect crystal. The two parts aren't bonded to each other, but lie on opposite sides of one Si.", "r²SCAN": -2.24, "HSE06": -2.34, "PBEsol": -2.05}], "agreement": {"margin": 0.1, "all methods": {"on_each_member's_sign": {"agree": 3, "disagree": 0}, "on_each_pair's_order": {"agree": 3, "disagree": 0}}, "HSE06 against r²SCAN": {"on_each_member's_sign": {"agree": 3, "disagree": 0}, "on_each_pair's_order": {"agree": 3, "disagree": 0}, "mean_difference": -0.0633, "mean_absolute_difference_as_percent_of_the_mean_size": 4.4, "mean_absolute_difference_in_changes_between_members_as_percent_of_their_mean_size": 3.8}, "PBEsol against r²SCAN": {"on_each_member's_sign": {"agree": 3, "disagree": 0}, "on_each_pair's_order": {"agree": 3, "disagree": 0}, "mean_difference": 0.107, "mean_absolute_difference_as_percent_of_the_mean_size": 7.9, "mean_absolute_difference_in_changes_between_members_as_percent_of_their_mean_size": 8.4}}}, {"quantity": "the Si 2p shift of the defect's own Si, or else of the one whose bonds it changes most, or if our count of bonds finds none, of the one within 5.5 Å that has the largest initial-state shift, against its own site in the perfect crystal (or, if it's on none, the mean of the sites), in eV", "methods_and_checks": ["Each is a ΔSCF shift in VASP, with a whole core hole, on r²SCAN's structure in a cell of 160 sites, and is positive for a higher binding energy. A small v is a vacancy. This method missed its lab check: r²SCAN's shifts of hosts' atoms were a mean 56% off those measured for the same bonds at surfaces, at interfaces and in films, mostly too large at charged defects and too small at neutral ones, and its shifts of guests were 89% off. That of Si–H in silicon had the wrong sign, and no metal's line was checked. In our tests on a few gas molecules, the frozen core of this PAW file for Si made Si 2p shifts about 10% larger than all-electron ΔSCF's in PySCF with bonds to F or Cl, and about 20% with bonds to O."], "members": [{"member": "B_C–C_i(-1)", "note": "The Si is on or near a site of its own, 1.9 Å from the nearest part of the defect, and has 3 C at 1.86 to 1.89 Å and 1 B at 1.89 Å. The site of C that holds B is of kind 2 of 2, which has 4 Si at 1.89 Å in the perfect crystal.", "r²SCAN": -1.37, "HSE06": -1.38, "PBEsol": -1.27}, {"member": "P_C–C_i(+1)", "note": "The Si is on or near a site of its own, 2.2 Å from the nearest part of the defect, and has 3 C at 1.86 to 1.87 Å and 1 P at 2.16 Å. The site of C that holds P is of kind 2 of 2, which has 4 Si at 1.89 Å in the perfect crystal. The site of C that holds C and C is of kind 2 of 2, which has 4 Si at 1.89 Å in the perfect crystal. The two parts aren't bonded to each other, but lie on opposite sides of one Si.", "r²SCAN": 0.23, "HSE06": 0.24, "PBEsol": 0.23}, {"member": "P_C–C_i(-1)", "note": "The Si is on or near a site of its own, 2.1 Å from the nearest part of the defect, and has 3 C at 1.86 to 1.87 Å and 1 P at 2.15 Å. The site of C that holds P is of kind 2 of 2, which has 4 Si at 1.89 Å in the perfect crystal. The site of C that holds C and C is of kind 2 of 2, which has 4 Si at 1.89 Å in the perfect crystal. The two parts aren't bonded to each other, but lie on opposite sides of one Si.", "r²SCAN": -0.35, "HSE06": -0.34, "PBEsol": -0.34}], "agreement": {"margin": 0.1, "all methods": {"on_each_member's_sign": {"agree": 3, "disagree": 0}, "on_each_pair's_order": {"agree": 3, "disagree": 0}}, "HSE06 against r²SCAN": {"on_each_member's_sign": {"agree": 3, "disagree": 0}, "on_each_pair's_order": {"agree": 3, "disagree": 0}, "mean_difference": 0.00333, "mean_absolute_difference_as_percent_of_the_mean_size": 1.5, "mean_absolute_difference_in_changes_between_members_as_percent_of_their_mean_size": 1.2}, "PBEsol against r²SCAN": {"on_each_member's_sign": {"agree": 3, "disagree": 0}, "on_each_pair's_order": {"agree": 3, "disagree": 0}, "mean_difference": 0.0367, "mean_absolute_difference_as_percent_of_the_mean_size": 5.6, "mean_absolute_difference_in_changes_between_members_as_percent_of_their_mean_size": 6.3}}}]}